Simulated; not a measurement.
{"subject": "Diffusion of S in place of Ni, with one Ni vacancy, along the coincidence interface of NiAl(110) with Ru(0001)", "series": ["Vacancies, alone or with a guest, diffusing along the coincidence interface of NiAl(110) with Ru(0001), in which the moving element changes", "Diffusion of S in place of Ni, with one Ni vacancy, along interfaces of NiAl (CsCl type), in which the liner or cap changes"], "method": "Plane-wave PAW r²SCAN, at a cutoff of 480 eV, with no spin–orbit coupling, zero-point energy, tunnelling or entropy. The periodic cell has 172 sites and one defect, 8.1 Å from its images. Its size is fixed, as are the atoms at its second interface, 14.3 Å away through the NiAl and 8.7 Å on the other side. The perfect crystal's cell has 128 sites, and meshes that are about as dense. A learned potential proposed the defect's forms and the hops between them, some of several atoms at once, from 4.5 Å into the NiAl, where heights are negative, to 1.0 Å beyond the interface. The guest wasn't tried on the sites of the Ru or inside that, where it may lie lower. An optimiser of ours then relaxed on r²SCAN's forces the forms that might be lowest, and the forms and saddles of the lowest routes, aiming at 0.03 eV/Å, on 4 k-points and with a Gaussian smearing of 0.25 eV. Those runs had no spin. It passed by those of the host's hops that the potential, corrected by the case's DFT results, put about 0.3 eV or more under their route's top. For some lesser hop it found only a path that stays under the route's top, and no saddle. Hops in which atoms pass from site to site in a ring round the cell, or that take an antisite about half its width from the rest of the defect, were left out. Each relaxed hop was traced from end to end, in steps that move no atom by more than about 1 Å, so a short one may have no points but its ends and its top. No frequencies were calculated. Each energy is a single point on 25 k-points, with a search for lower electronic states, extrapolated from a smearing of 0.15 eV. There the program solves a few k-points and interpolates to the rest, and the search's trials take a coarser mesh. The other methods are such single points on r²SCAN's deciding structures, on 25 k-points, scaled to their own volume of NiAl: PBEsol (360 eV, lengths × 0.9993) and RPBE (360 eV, lengths × 1.0186). Lengths, charges and moments are r²SCAN's. A route is a chain of hops that carries S on without end, at least partly along the named direction, and its migration barrier is its highest point over that defect's lowest form. A guest and its vacancy or extra atom travel together, within about half the cell's width, so routes on which they part are left out. Of the host's atoms only Ni was sent from site to site, so forms and routes with antisites weren't sought, though any that turned up count. They could raise or lower the barrier. Each migration barrier counts from the lowest state in its own cell, so where the interface binds the mover it can have a higher one than the crystal and still carry more.", "known_errors": "In random cases without a gap, a second search, twice as hard and on another potential, changed the easiest direction's value by 0.03 eV on average (2% of the mean value), and by over 0.1 eV in 4 of 32, and the other direction's by 0.02 eV on average (1% of the mean value), and by over 0.1 eV in 3 of 32. In tests, mostly of metals' grain boundaries, a new search in a cell of about twice the area changed the easiest direction's value by 0.15 eV on average (8% of the mean value), and by over 0.1 eV in 7 of 12, and the other direction's by 0.13 eV on average (6% of the mean value), and by over 0.1 eV in 3 of 11. One ordered boundary or interface at 0 K isn't a real one, which is more disordered and has many routes. ", "lab_check": "This sort missed its lab check, of activation energies along wires' interfaces. Differences between liners or caps were off by 0.39 eV, or 128% of their measured size. Real liners and caps are often amorphous, and ours are crystals.", "clean_interface": {"method": "r²SCAN", "surface_cells_of_wire_and_partner": [8, 15], "angle_between_their_shortest_lattice_vectors_deg": 30.0, "wire_strain_percent": 0, "partner_principal_strains_percent": [-0.2, -2.2], "wire_thickness_A": 14.3, "partner_thickness_A": 8.7, "wire_atoms_in_a_full_layer": 16, "wire_atoms_added_at_the_interface": 0, "wires_outer_layers": [{"atoms": 16, "spacing_from_the_partners_first_layer_A": 2.24}], "pairs_across_the_interface": {"Al-Ru": {"shortest_A": 2.43, "within_3.2_A": {"pairs_per_nm2": 25.9, "mean_A": 2.75}}, "Ni-Ru": {"shortest_A": 2.44, "within_3.24_A": {"pairs_per_nm2": 24.8, "mean_A": 2.77}}}, "work_of_separation_J_m2": 3.7, "work_of_parting_one_layer_within_the_wire_J_m2": 3.58, "found_by": "learned potentials' searches over translations and the number of the wire's formula units, with the lowest forms relaxed in r²SCAN. The orientation and termination were chosen, and the interface was kept sharp."}, "doubts": ["Some of these results are doubtful; see the notes after them."], "in_the_perfect_crystal": [{"defect": "S in place of Ni, with one Ni vacancy", "searched": {"PET-MAD": {"starts": 20, "forms": 8, "paths": 120}, "r²SCAN": {"forms": 2, "paths": 4, "further_tops_looked_at": 3}}, "forms": [{"form": "A", "S": {"neighbours_A": {"Al": [2.38, 2.38, 2.38, 2.38]}, "next_atom_beyond_those_A": 2.77, "Voronoi_volume_A3": 13.5, "from_the_nearest_Ni_site_A": 0.43, "Bader_charge_e": -1.9}, "emptiest_Ni_site_before_it_was_emptied": {"neighbours_A": {"Al": [2.48, 2.48, 2.48, 2.48, 2.48, 2.48, 2.48, 2.48], "Ni": [2.86, 2.86, 2.86, 2.86, 2.86, 2.86]}, "next_atom_beyond_those_A": 4.05, "Voronoi_volume_A3": 11.7}, "nearest_atom_to_that_site_now_A": 2.42, "S_to_that_A": 2.44, "over_the_lowest_form_eV": {"r²SCAN": 0.0}}, {"form": "B", "S": {"neighbours_A": {"Al": [2.42, 2.44, 2.54, 2.54, 2.56, 2.57, 2.71, 2.74], "Ni": [2.79, 2.8, 2.92, 2.97, 3.1, 3.11]}, "next_atom_beyond_those_A": 3.83, "Voronoi_volume_A3": 12.8, "from_the_nearest_Ni_site_A": 0.22, "Bader_charge_e": -1.77}, "emptiest_Ni_site_before_it_was_emptied": {"neighbours_A": {"Al": [2.48, 2.48, 2.48, 2.48, 2.48, 2.48, 2.48, 2.48], "Ni": [2.86, 2.86, 2.86, 2.86, 2.86, 2.86]}, "next_atom_beyond_those_A": 4.05, "Voronoi_volume_A3": 11.7}, "nearest_atom_to_that_site_now_A": 2.36, "S_to_that_A": 4.27, "over_the_lowest_form_eV": {"r²SCAN": 0.31}}], "main_hops": [{"hop": 1, "between_forms": ["A", "A"], "atoms_that_move_A": [["S", 2.01]], "S_at_the_top": {"neighbours_A": {"Al": [2.23, 2.23, 2.23, 2.24]}, "next_atom_beyond_those_A": 3.3, "Voronoi_volume_A3": 15.5, "Bader_charge_e": -1.84}, "top_over_its_two_ends_eV": {"r²SCAN": [0.7, 0.7]}, "top_over_the_lowest_form_eV": {"r²SCAN": 0.7}}, {"hop": 2, "between_forms": ["B", "A"], "atoms_that_move_A": [["Ni", 2.94]], "Ni_at_the_top": {"neighbours_A": {"S": [2.22], "Al": [2.23, 2.26, 2.31, 2.35]}, "next_atom_beyond_those_A": 2.95, "Voronoi_volume_A3": 14.7}, "top_over_its_two_ends_eV": {"r²SCAN": [2.37, 2.67]}, "top_over_the_lowest_form_eV": {"r²SCAN": 2.67}}], "lowest_route_in_any_direction": {"hops_in_a_repeat": 7, "repeat_A": 2.86, "highest_hop": 2, "migration_barrier_eV": {"r²SCAN": 2.67, "PBEsol": 2.5, "RPBE": 2.31}}}], "at_the_interface": [{"defect": "S in place of Ni, with one Ni vacancy", "searched": {"PET-MAD": {"starts": 156, "forms": 204, "paths": 494}, "r²SCAN": {"forms": 48, "paths": 17, "further_tops_looked_at": 22}}, "forms": [{"form": "A", "S": {"height_A": -0.56, "neighbours_A": {"Ru": [2.27, 2.27, 2.28], "Al": [2.53, 2.53, 2.55]}, "next_atom_beyond_those_A": 3.04, "Voronoi_volume_A3": 14.5, "from_the_nearest_Ni_site_A": 0.77, "Bader_charge_e": -1.1}, "emptiest_Ni_site_before_it_was_emptied": {"height_A": -1.18, "neighbours_A": {"Al": [2.39, 2.49, 2.54, 2.54, 2.56, 2.56], "Ru": [2.46, 3.05, 3.05], "Ni": [2.46, 2.81, 2.81, 3.08]}, "next_atom_beyond_those_A": 3.65, "Voronoi_volume_A3": 12.5}, "nearest_atom_to_that_site_now_A": 2.04, "S_to_that_A": 2.04, "over_the_lowest_form_eV": {"r²SCAN": 0.0}}, {"form": "B", "S": {"height_A": -0.56, "neighbours_A": {"Ru": [2.26, 2.29, 2.29], "Al": [2.5, 2.5, 2.51]}, "next_atom_beyond_those_A": 3.22, "Voronoi_volume_A3": 14.8, "from_the_nearest_Ni_site_A": 1.07, "Bader_charge_e": -1.13}, "emptiest_Ni_site_before_it_was_emptied": {"height_A": -1.12, "neighbours_A": {"Al": [2.4, 2.49, 2.49, 2.55, 2.55, 2.58], "Ni": [2.46, 2.84, 2.84], "Ru": [2.55, 2.78, 2.78]}, "next_atom_beyond_those_A": 3.25, "Voronoi_volume_A3": 12.3}, "nearest_atom_to_that_site_now_A": 1.69, "S_to_that_A": 1.69, "over_the_lowest_form_eV": {"r²SCAN": 0.09}}, {"form": "C", "S": {"height_A": -0.91, "neighbours_A": {"Ni": [2.19, 2.34], "Ru": [2.3, 2.32], "Al": [2.52, 2.61]}, "next_atom_beyond_those_A": 3.02, "Voronoi_volume_A3": 14.0, "from_the_nearest_Ni_site_A": 1.05, "Bader_charge_e": -0.86}, "antisites": ["Al on Ni, 2.5 Å from the empty site"], "atoms_between_sites": ["S"], "element_of_the_empty_site": "Al", "emptiest_Ni_site_before_it_was_emptied": {"height_A": -1.11, "neighbours_A": {"Al": [2.4, 2.48, 2.48, 2.52, 2.52, 2.6], "Ni": [2.5, 2.84, 2.84], "Ru": [2.6, 2.71, 2.71]}, "next_atom_beyond_those_A": 3.33, "Voronoi_volume_A3": 12.2}, "nearest_atom_to_that_site_now_A": 0.53, "S_to_that_A": 4.02, "host_atoms_well_off_their_sites": 1, "over_the_lowest_form_eV": {"r²SCAN": 1.08}}, {"form": "D", "S": {"height_A": -0.52, "neighbours_A": {"Ni": [2.12], "Ru": [2.25, 2.25, 2.37], "Al": [2.49, 2.5, 2.59]}, "next_atom_beyond_those_A": 3.14, "Voronoi_volume_A3": 12.6, "from_the_nearest_Ni_site_A": 1.19}, "emptiest_Ni_site_before_it_was_emptied": {"height_A": -3.1, "neighbours_A": {"Al": [2.47, 2.47, 2.47, 2.48, 2.49, 2.5, 2.51, 2.51], "Ni": [2.84, 2.84, 2.85, 2.85, 2.9, 2.91]}, "next_atom_beyond_those_A": 3.87, "Voronoi_volume_A3": 11.8}, "nearest_atom_to_that_site_now_A": 2.36, "S_to_that_A": 5.22, "over_the_lowest_form_eV": {"r²SCAN": 1.14}}, {"form": "E", "S": {"height_A": -0.51, "neighbours_A": {"Ni": [2.12], "Ru": [2.26, 2.26, 2.33], "Al": [2.48, 2.48, 2.6]}, "next_atom_beyond_those_A": 3.16, "Voronoi_volume_A3": 12.5, "from_the_nearest_Ni_site_A": 1.24, "Bader_charge_e": -1.11}, "emptiest_Ni_site_before_it_was_emptied": {"height_A": -1.12, "neighbours_A": {"Al": [2.4, 2.49, 2.49, 2.55, 2.55, 2.58], "Ni": [2.46, 2.84, 2.84], "Ru": [2.55, 2.78, 2.78]}, "next_atom_beyond_those_A": 3.25, "Voronoi_volume_A3": 12.3}, "nearest_atom_to_that_site_now_A": 2.27, "S_to_that_A": 4.38, "over_the_lowest_form_eV": {"r²SCAN": 1.6}}, {"form": "F", "S": {"height_A": -0.83, "neighbours_A": {"Ni": [2.21, 2.33], "Ru": [2.33, 2.38], "Al": [2.34]}, "next_atom_beyond_those_A": 2.93, "Voronoi_volume_A3": 14.3, "from_the_nearest_Ni_site_A": 2.14, "Bader_charge_e": -0.92}, "antisites": ["Al on Ni, 3.3 Å from the empty site"], "atoms_between_sites": ["S"], "element_of_the_empty_site": "Ni", "emptiest_Ni_site_before_it_was_emptied": {"height_A": -1.11, "neighbours_A": {"Al": [2.4, 2.48, 2.48, 2.52, 2.52, 2.6], "Ni": [2.5, 2.84, 2.84], "Ru": [2.6, 2.71, 2.71]}, "next_atom_beyond_those_A": 3.33, "Voronoi_volume_A3": 12.2}, "nearest_atom_to_that_site_now_A": 0.31, "S_to_that_A": 3.23, "host_atoms_well_off_their_sites": 1, "over_the_lowest_form_eV": {"r²SCAN": 1.76}}], "main_hops": [{"hop": 1, "between_forms": ["F", "C"], "atoms_that_move_A": [["Ni", 2.81], ["Ni", 2.51], ["S", 1.16]], "S_at_the_top": {"height_A": -0.73, "neighbours_A": {"Ni": [2.06, 2.17], "Ru": [2.28, 2.32], "Al": [2.28]}, "next_atom_beyond_those_A": 2.67, "Voronoi_volume_A3": 11.4, "Bader_charge_e": -1.03}, "top_over_its_two_ends_eV": {"r²SCAN": [1.28, 1.97]}, "top_over_the_lowest_form_eV": {"r²SCAN": 3.04}}, {"hop": 2, "between_forms": ["one that isn't listed", "one that isn't listed"], "atoms_that_move_A": [["Ni", 2.83]], "Ni_at_the_top": {"height_A": -2.34, "neighbours_A": {"Al": [2.15, 2.26, 2.28, 2.28]}, "next_atom_beyond_those_A": 2.77, "Voronoi_volume_A3": 14.4}, "top_over_the_lowest_form_eV": {"r²SCAN": 3.59}}, {"hop": 3, "between_forms": ["D", "E"], "atoms_that_move_A": [["Ni", 2.91]], "Ni_at_the_top": {"height_A": -1.89, "neighbours_A": {"Al": [2.23, 2.24, 2.3, 2.43], "Ni": [2.62]}, "next_atom_beyond_those_A": 2.93, "Voronoi_volume_A3": 15.1, "Bader_charge_e": -1.51}, "top_over_its_two_ends_eV": {"r²SCAN": [2.48, 2.03]}, "top_over_the_lowest_form_eV": {"r²SCAN": 3.63}}], "lowest_route_along_[001]": {"hops_in_a_repeat": 30, "repeat_A": {"[001]": 11.45, "[1-10]": 4.05}, "highest_hop": 3, "migration_barrier_eV": {"r²SCAN": 3.63, "PBEsol": 3.35, "RPBE": 3.07}}, "lowest_route_along_[1-10]": {"highest_hop": 1, "migration_barrier_eV": {"r²SCAN": 3.04, "PBEsol": 2.86, "RPBE": 2.64}}}], "result": {"in the perfect crystal": {"migration_barrier_eV": {"r²SCAN": 2.67, "PBEsol": 2.5, "RPBE": 2.31}}, "along [001]": {"migration_barrier_eV": {"r²SCAN": 3.63, "PBEsol": 3.35, "RPBE": 3.07}}, "along [1-10]": {"migration_barrier_eV": {"r²SCAN": 3.04, "PBEsol": 2.86, "RPBE": 2.64}}, "segregation_energy_eV_negative_if_bound": {"r²SCAN": -2.41, "PBEsol": -2.25, "RPBE": -2.09}, "easiest_top_over_the_lowest_state_in_the_perfect_crystal_eV": {"r²SCAN": 0.64, "PBEsol": 0.61, "RPBE": 0.55}, "easiest_direction_less_the_perfect_crystal_eV": {"r²SCAN": 0.37, "PBEsol": 0.36, "RPBE": 0.33}, "agreement": "The methods agree on the sign. In r²SCAN, PBEsol and RPBE the migration barrier is higher along the interface. They span 0.04 eV, or 11% of the largest.", "with_the_segregation_energy_counted": {"about": "That difference plus the segregation energy is the change in the activation energy of the flux that this defect carries, while it's dilute and in equilibrium with the perfect crystal. A strongly bound one soon fills its sites, and then gains less. Another defect may carry more.", "easiest_direction_less_the_perfect_crystal_eV": {"r²SCAN": -2.03, "PBEsol": -1.89, "RPBE": -1.76}, "agreement": "The methods agree on the sign. In r²SCAN, PBEsol and RPBE that flux has a lower activation energy along the interface. They span 0.27 eV, or 13% of the largest."}, "log10_rates": {"about": "The common logarithm of (kT/h) exp(−E/kT), per second, with that migration barrier as E. The prefactor is assumed, and entropies and correlation are left out, so it may be off by a few powers of ten. It's for a defect that is already there.", "at_100_C": {"easiest direction": {"r²SCAN": -28.2, "PBEsol": -25.7, "RPBE": -22.8, "spread": 5.4}, "perfect crystal": {"r²SCAN": -23.2, "PBEsol": -20.9, "RPBE": -18.3, "spread": 4.9}}, "at_400_C": {"easiest direction": {"r²SCAN": -9.6, "PBEsol": -8.3, "RPBE": -6.6, "spread": 3.0}, "perfect crystal": {"r²SCAN": -6.8, "PBEsol": -5.6, "RPBE": -4.1, "spread": 2.7}}}}, "structures": {"of": "S in place of Ni, with one Ni vacancy, at the interface, relaxed in r²SCAN", "cell_A": [[0.0, 8.0993, 0.0], [-11.4542, -4.0497, 0.0], [-1.27, 0.0, 22.9982]], "interface_at_z_A": 11.5, "symbols": "Al Al Al Al Al Al Al Al Ru Ru Ru Ru Ru Ru Ru Ru Ru Ru Ru Ru Ru Ru Ru Ni Ni Ni Ni Ni Ni Ni Ni Al Al Al Al Al Al Al Al Al Al Al Al Al Al Al Al Al Al Al Al Al Al Al Al Al Al Al Al Al Al Al Al Al Al Al Al Al Al Al Al Al Al Al Al Al Al Al Al Ru Ru Ru Ru Ru Ru Ru Ru Ru Ru Ru Ru Ru Ru Ru Ru Ru Ru Ru Ru Ru Ru Ru Ru Ru Ru Ru Ru Ru Ru Ru Ru Ru Ru Ru Ru Ru Ru Ru Ru Ru Ru Ru Ru Ru Ni Ni Ni Ni Ni Ni Ni Ni Ni Ni Ni Ni Ni Ni Ni Ni Ni Ni Ni Ni Ni Ni Ni Ni Ni Ni Ni Ni Ni Ni Ni Ni Ni Ni Ni Ni Ni Ni Ni Ni Ni Ni Ni Ni Ni Ni S", "lowest_form_A": [[2.85, -2.01, 21.18], [2.85, -6.09, 21.18], [5.68, -2.18, 21.18], [5.68, 2.18, 21.18], [8.58, -1.8, 21.19], [8.58, 1.8, 21.19], [0.02, -6.21, 21.17], [0.02, -1.89, 21.17], [-0.58, 0.0, 19.01], [8.52, -2.78, 18.96], [1.63, -6.74, 18.97], [-0.68, -5.37, 18.95], [8.53, 0.0, 19.09], [3.96, -5.38, 18.97], [1.66, -4.05, 18.96], [-0.68, -2.73, 18.95], [8.52, 2.78, 18.96], [6.16, -4.05, 19.04], [3.96, -2.72, 18.97], [1.63, -1.36, 18.97], [6.27, -1.28, 18.96], [3.89, 0.0, 18.99], [6.27, 1.28, 18.96], [1.39, -4.05, 21.4], [1.53, 0.0, 21.22], [4.17, -4.05, 21.22], [4.36, 0.0, 21.38], [7.34, -4.05, 21.25], [6.9, 0.0, 21.21], [9.78, -4.05, 21.24], [10.26, 0.0, 21.19], [4.14, 0.0, 0.26], [4.14, -4.05, 0.28], [7.01, 0.0, 0.31], [7.02, -4.05, 0.22], [9.86, 0.0, 0.21], [9.86, -4.05, 0.3], [1.26, -4.05, 0.3], [1.24, 0.0, 0.2], [4.15, -6.07, 2.27], [4.15, -2.02, 2.27], [7.02, 2.03, 2.27], [7.02, -2.03, 2.27], [9.87, 2.03, 2.27], [9.87, -2.02, 2.27], [1.27, -2.02, 2.27], [1.27, -6.08, 2.27], [4.17, -4.05, 4.29], [4.15, 0.0, 4.29], [7.03, -4.05, 4.32], [7.03, 0.0, 4.29], [9.88, -4.05, 4.32], [9.88, 0.0, 4.3], [1.28, 0.0, 4.31], [1.28, -4.05, 4.29], [4.17, -2.03, 6.31], [4.17, -6.07, 6.31], [7.04, -2.03, 6.33], [7.04, 2.03, 6.33], [9.89, -2.02, 6.34], [9.89, 2.03, 6.34], [1.3, -6.08, 6.32], [1.3, -2.02, 6.32], [4.18, 0.0, 8.28], [4.17, -4.05, 8.32], [7.03, 0.0, 8.29], [7.08, -4.05, 8.4], [9.9, 0.0, 8.34], [9.9, -4.05, 8.48], [1.32, -4.05, 8.28], [1.31, 0.0, 8.35], [4.2, -6.04, 10.41], [4.2, -2.06, 10.42], [7.0, 2.15, 10.42], [7.0, -2.15, 10.42], [9.86, 1.67, 10.44], [9.86, -1.66, 10.44], [1.41, -1.89, 10.38], [1.4, -6.21, 10.38], [0.95, 0.0, 12.25], [10.05, -2.69, 12.7], [3.16, 1.33, 12.62], [0.86, -5.32, 12.64], [10.03, 0.01, 12.54], [5.49, -5.4, 12.62], [3.24, -4.04, 12.6], [0.86, -2.77, 12.64], [10.05, 2.7, 12.7], [7.7, -4.04, 12.59], [5.49, -2.69, 12.62], [3.16, -1.32, 12.62], [7.79, -1.34, 12.65], [5.46, 0.01, 12.62], [7.79, 1.35, 12.65], [-0.62, 0.0, 14.81], [8.51, -2.7, 14.74], [1.63, -6.75, 14.72], [-0.64, -5.39, 14.75], [8.51, 0.0, 14.78], [3.94, -5.4, 14.73], [1.67, -4.04, 14.72], [-0.64, -2.7, 14.75], [8.51, 2.71, 14.74], [6.22, -4.05, 14.72], [3.94, -2.69, 14.73], [1.63, -1.34, 14.72], [6.23, -1.33, 14.72], [3.93, 0.0, 14.72], [6.23, 1.34, 14.73], [0.92, 0.0, 16.84], [10.06, -2.7, 16.9], [3.18, 1.35, 16.86], [0.89, -5.39, 16.88], [10.05, 0.0, 16.82], [5.48, -5.4, 16.85], [3.19, -4.05, 16.87], [0.89, -2.71, 16.88], [10.06, 2.71, 16.9], [7.74, -4.05, 16.85], [5.48, -2.69, 16.85], [3.18, -1.34, 16.86], [7.77, -1.35, 16.88], [5.45, 0.0, 16.88], [7.78, 1.36, 16.88], [2.7, -2.0, 0.24], [2.69, -6.1, 0.24], [5.58, -2.04, 0.24], [5.58, -6.05, 0.24], [8.44, -2.02, 0.21], [8.44, 2.02, 0.21], [11.29, -2.01, 0.21], [11.29, 2.02, 0.2], [2.7, 0.0, 2.25], [2.71, -4.05, 2.29], [5.58, 0.0, 2.29], [5.6, -4.05, 2.26], [8.46, 0.0, 2.27], [8.44, -4.05, 2.29], [11.29, 0.0, 2.27], [11.3, -4.05, 2.28], [2.72, -6.07, 4.29], [2.72, -2.02, 4.29], [5.6, 2.03, 4.29], [5.6, -2.02, 4.29], [8.46, 2.02, 4.3], [8.46, -2.02, 4.3], [-0.15, -2.03, 4.3], [-0.15, -6.07, 4.3], [2.74, -4.05, 6.3], [2.73, 0.0, 6.31], [5.61, -4.05, 6.34], [5.6, 0.0, 6.29], [8.48, -4.05, 6.38], [8.46, 0.0, 6.33], [-0.16, 0.0, 6.4], [-0.14, -4.05, 6.32], [2.74, -2.0, 8.35], [2.74, -6.09, 8.35], [5.62, -2.06, 8.36], [5.62, 2.06, 8.36], [8.49, -2.0, 8.4], [8.49, 2.0, 8.4], [-0.13, -6.03, 8.37], [-0.13, -2.07, 8.37], [2.9, 0.0, 10.35], [2.7, -4.05, 10.22], [5.59, 0.0, 10.18], [5.53, -4.05, 10.36], [8.15, 0.0, 10.41], [0.17, -4.05, 10.38], [-0.92, 0.0, 10.94]], "top_of_the_easiest_route_A": [[2.85, -2.01, 21.18], [2.85, -6.09, 21.18], [5.68, -2.18, 21.18], [5.68, 2.18, 21.18], [8.58, -1.8, 21.19], [8.58, 1.8, 21.19], [0.02, -6.21, 21.17], [0.02, -1.89, 21.17], [-0.58, 0.0, 19.01], [8.52, -2.78, 18.96], [1.63, -6.74, 18.97], [-0.68, -5.37, 18.95], [8.53, 0.0, 19.09], [3.96, -5.38, 18.97], [1.66, -4.05, 18.96], [-0.68, -2.73, 18.95], [8.52, 2.78, 18.96], [6.16, -4.05, 19.04], [3.96, -2.72, 18.97], [1.63, -1.36, 18.97], [6.27, -1.28, 18.96], [3.89, 0.0, 18.99], [6.27, 1.28, 18.96], [1.39, -4.05, 21.4], [1.53, 0.0, 21.22], [4.17, -4.05, 21.22], [4.36, 0.0, 21.38], [7.34, -4.05, 21.25], [6.9, 0.0, 21.21], [9.78, -4.05, 21.24], [10.26, 0.0, 21.19], [4.11, -0.03, 0.26], [4.1, -4.09, 0.28], [6.98, -0.04, 0.31], [6.98, -4.08, 0.22], [9.82, -0.03, 0.22], [9.81, -4.09, 0.3], [1.22, -4.09, 0.3], [1.21, -0.03, 0.2], [4.08, -6.15, 2.27], [4.07, -2.1, 2.28], [6.94, 1.95, 2.27], [6.95, -2.1, 2.27], [9.8, 1.95, 2.26], [9.79, -2.1, 2.27], [1.2, -2.1, 2.27], [1.2, -6.15, 2.26], [4.08, -4.16, 4.31], [4.04, -0.12, 4.29], [6.9, -4.17, 4.3], [6.91, -0.12, 4.28], [9.77, -4.17, 4.27], [9.79, -0.12, 4.3], [1.19, -0.11, 4.28], [1.17, -4.17, 4.31], [4.01, -2.17, 6.32], [4.04, -6.21, 6.32], [6.91, -2.18, 6.35], [6.88, 1.88, 6.32], [9.72, -2.2, 6.37], [9.78, 1.85, 6.35], [1.17, -6.23, 6.32], [1.14, -2.18, 6.36], [4.0, -0.12, 8.26], [3.98, -4.17, 8.36], [6.87, -0.22, 8.28], [7.02, -4.11, 8.44], [9.68, -0.21, 8.35], [9.77, -4.29, 8.25], [1.17, -4.23, 8.23], [1.12, -0.14, 8.34], [4.05, -6.03, 10.42], [3.98, -2.23, 10.44], [6.74, 1.93, 10.42], [6.68, -2.11, 10.46], [9.43, 2.06, 10.42], [11.54, 0.18, 10.58], [1.25, -1.63, 10.52], [1.24, -6.43, 10.43], [0.98, 0.04, 12.53], [10.12, -2.7, 12.57], [3.22, 1.34, 12.66], [0.99, -5.33, 12.65], [10.06, 0.07, 12.61], [5.53, -5.38, 12.62], [3.3, -4.03, 12.61], [0.97, -2.71, 12.69], [10.16, 2.77, 12.66], [7.8, -4.01, 12.51], [5.51, -2.7, 12.63], [3.22, -1.29, 12.66], [7.82, -1.33, 12.66], [5.55, 0.04, 12.6], [7.85, 1.41, 12.62], [-0.59, 0.02, 14.77], [8.57, -2.71, 14.7], [1.68, -6.72, 14.75], [-0.6, -5.38, 14.73], [8.54, 0.02, 14.77], [3.99, -5.38, 14.74], [1.71, -4.03, 14.77], [-0.6, -2.66, 14.76], [8.57, 2.74, 14.7], [6.28, -4.04, 14.7], [3.98, -2.68, 14.76], [1.69, -1.33, 14.76], [6.27, -1.32, 14.72], [3.99, 0.02, 14.73], [6.28, 1.36, 14.73], [0.94, 0.02, 16.85], [10.08, -2.7, 16.88], [3.21, 1.36, 16.87], [0.91, -5.38, 16.89], [10.07, 0.01, 16.82], [5.51, -5.39, 16.86], [3.22, -4.04, 16.88], [0.91, -2.7, 16.89], [10.08, 2.72, 16.89], [7.77, -4.04, 16.83], [5.51, -2.69, 16.86], [3.21, -1.34, 16.87], [7.8, -1.35, 16.88], [5.48, 0.01, 16.88], [7.8, 1.37, 16.88], [2.66, -2.03, 0.24], [2.66, -6.13, 0.23], [5.53, -2.08, 0.24], [5.54, -6.09, 0.24], [8.4, -2.05, 0.2], [8.39, 1.98, 0.2], [11.24, -2.05, 0.21], [11.26, 1.98, 0.2], [2.63, -0.07, 2.24], [2.64, -4.13, 2.3], [5.5, -0.08, 2.28], [5.52, -4.12, 2.26], [8.39, -0.07, 2.29], [8.36, -4.13, 2.28], [11.22, -0.08, 2.29], [11.24, -4.12, 2.26], [2.63, -6.18, 4.29], [2.6, -2.15, 4.3], [5.48, 1.9, 4.29], [5.48, -2.14, 4.3], [8.35, 1.9, 4.31], [8.35, -2.13, 4.33], [-0.24, -2.13, 4.31], [-0.25, -6.2, 4.3], [2.62, -4.2, 6.28], [2.57, -0.15, 6.31], [5.5, -4.17, 6.4], [5.48, -0.17, 6.3], [8.32, -4.26, 6.28], [8.32, -0.13, 6.28], [-0.28, -0.14, 6.25], [-0.31, -4.25, 6.35], [2.54, -2.14, 8.41], [2.58, -6.22, 8.38], [5.38, -2.19, 8.35], [5.47, 1.97, 8.35], [10.89, -4.08, 10.38], [8.26, 1.76, 8.33], [-0.27, -6.26, 8.33], [-0.28, -2.27, 8.61], [2.91, -0.02, 10.4], [2.39, -4.15, 10.3], [5.41, -0.11, 10.14], [5.43, -4.13, 10.36], [8.07, -0.12, 10.37], [8.81, -2.79, 9.76], [-1.62, 2.73, 10.77]]}, "notes_on_the_results": {"doubts": ["For S in place of Ni, with one Ni vacancy, at the interface: its route along [001] passes a form with an atom on another element's site, and such routes weren't sought systematically.", "For S in place of Ni, with one Ni vacancy, at the interface: its route along [1-10] passes a form with an atom on another element's site, and such routes weren't sought systematically.", "For S in place of Ni, with one Ni vacancy, at the interface: its highest hop along [1-10] moves 3 atoms at once, by 6.5 Å in all, in a cell only 8.1 Å wide, so its barrier may depend on that width.", "At the interface a lone Ni vacancy's lowest route passes through antisites in r²SCAN. Those weren't sought systematically beside the guest, so the guest's barrier may be too high, and its values don't compare with that vacancy's."]}, "run_times": ["search for forms and paths on the learned potential PET-MAD, 2 runs (127 to 171 atoms): 33 to 9,497 s each on 16 vCPUs (AMD EPYC, AMD EPYC 9755).", "r²SCAN relaxations of forms, paths and saddles in the DFT code, 19 runs (127 to 171 atoms): 9 to 264 s each on one H100.", "force constants on the learned potential PET-MAD, from which DFT's optimiser starts, 16 runs (127 to 171 atoms): 69 to 462 s each on 8 vCPUs (AMD EPYC, AMD EPYC 9755, Intel Xeon).", "search for forms and paths on the learned potential PET-MAD, 17 runs (127 to 171 atoms): 2 to 1,811 s each on 8 vCPUs (AMD EPYC, AMD EPYC 9755, Intel Xeon).", "r²SCAN single point, with a search for lower electronic states, in the DFT code, 13 runs (127 to 171 atoms): 35 to 88 s each on one H100.", "PBEsol stresses of the perfect crystal, for its lattice, in the DFT code (2 atoms): 5 s on 16 vCPUs (AMD EPYC).", "PBEsol single point, with a search for lower electronic states, in the DFT code, 6 runs (127 to 171 atoms): 23 to 39 s each on one H100.", "RPBE stresses of the perfect crystal, for its lattice, in the DFT code (2 atoms): 7 s on 16 vCPUs (AMD EPYC).", "RPBE single point, with a search for lower electronic states, in the DFT code, 8 runs (127 to 172 atoms): 18 to 41 s each on one H100.", "r²SCAN single point, with a search for lower electronic states, in the DFT code, 2 runs (128 to 172 atoms): 32 to 59 s each on one H200.", "PBEsol single point, with a search for lower electronic states, in the DFT code, 2 runs (128 to 172 atoms): 24 to 36 s each on one H200.", "r²SCAN relaxations of forms, paths and saddles in the DFT code, 8 runs (127 atoms): 77 to 1,827 s each on 8 vCPUs (AMD EPYC, Intel Xeon)."]}